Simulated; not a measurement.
{"property": "structure and energy of a dislocation's core", "host": "ZnO", "host_structure": "wurtzite", "dislocation": "basal 90° Shockley partial", "burgers_vector": "1/3⟨1-100⟩, 1.87 Å long", "line": "⟨11-20⟩", "glide_plane": "(0001)", "form": "glide set, unreconstructed", "series": "The basal 90° Shockley partial by host and by form, and the dislocations of ZnO.", "cell": "A periodic cell of 288 atoms, 6.5 Å long along the line, has two straight dislocations of opposite sign, joined by a ribbon of I2 stacking fault. Each lies 15 Å from the nearest other, and the cell was strained to cancel its mean stress, except along the line. The two cores are chemically unlike, and can carry opposite charges, which shifts each one's electrostatic potential.", "method": "Plane-wave PAW DFT, at 0 K, with no vibrations or spin–orbit coupling. Every run has a cutoff of 330 eV (the middle of its fade, and below the program's default for many elements) and Gaussian smearing of 0.01 eV. r²SCAN relaxed the structures, at its own lattice. The values in HSE06 and a dielectric-dependent r²SCAN hybrid (23.0% exact exchange, which is 1/ε∞ in r²SCAN) are single points on those. Each supercell's energy follows the DFT code's search for lower electronic states, magnetic ones included. Forces are under 0.005 eV/Å on a 1×1×2 k-mesh that is shifted by a quarter step. The final energies and bands are on Γ-centred meshes, of 1×1×6 in r²SCAN, and 1×1×4 in HSE06 and the dielectric-dependent r²SCAN hybrid.", "search": "Classical potentials, fitted to other crystals of this sort or to this one, relaxed 704 starts from elasticity, some after heating. DFT relaxed 3 of their low or well-known forms. The learned potential PET-MAD then relaxed 320 random leaps from the lowest, and DFT relaxed 2 of its other forms. Any that then split widely, glided or reacted with its partner is left out, though it may be lower. Only neutral, stoichiometric cells of this period were tried.", "definition": "Energies are for each Å of one dislocation, as the mean of the two. The excess is over the same atoms in the perfect crystal, and depends on this cell. The core's energy is that less the array's anisotropic elastic energy and the fault's, such that a lone dipole of width d along x has 2 E_core + 2 K ln(d/b) + γd. So it depends on the choice of b as the core's radius. The excess volume is the cell's over the crystal's for the same atoms, at the crystal's length along the line. Forms are compared by the core's energy, with r²SCAN's elastic and fault energies in every method.", "known_errors": "This kind of calculation missed its check against measurements. Only 4 of 11 HSE06 level depths were within a factor of 1.5 (median error 61%), and those of partials in CdTe, ZnSe and GaN, which charge each other in these cells, were 680–850% too deep. r²SCAN matched 9 of 11 imaged forms, no better than guessing, missing AlN's edge and GaN's mixed core. Two spacings in CdTe were 1% and 11% too wide. Energies and bond lengths are unchecked. For the lowest forms of 12 partials and Lomer dislocations, a cell with 1.8 times the atoms changed the core's energy by 0.005 eV/Å (2%) on average, and the array's HSE06 gap by 0.05 eV (5%). Split and metallic cores can change several times as much. In 19 random cases, twice as many leaps from another seed found a lower form twice, by up to 0.015 eV/Å (4%), and once missed the first search's, by 0.07 eV/Å (12%). In 58 tests of r²SCAN, PBEsol and RPBE on small cells, these settings gave forces within 0.5% of those at 600 eV with the default cores.", "doubts": ["Some of these results are doubtful; see the notes after them."], "excess_energy_eV_per_ang": {"r²SCAN": 0.755, "HSE06": 0.825, "dielectric-dependent r²SCAN hybrid": 0.857}, "agreement": "They span 0.102 eV/Å, or 13% of their mean size.", "in_r²SCAN": {"core_energy_eV_per_ang": 0.478, "elastic_energy_eV_per_ang": 0.243, "prefactor_K_eV_per_ang": 0.12, "fault_energy_mJ_per_m2": 68, "excess_volume_ang3_per_ang": 0.4, "crystal": {"lattice_ang": {"a": 3.235, "c": 5.211}, "stiffness_GPa": {"C11": 211, "C12": 129, "C13": 113, "C33": 221, "C44": 38}}}, "forms": {"energy_over_r²SCAN's_lowest_form_eV_per_ang": {"Zn core: another bonding, which relaxed from the start 'glide set, with the double-period reconstruction', split or spread over 6 Å; O core: another bonding, which relaxed from the start 'glide set, with the double-period reconstruction', split or spread over 5 Å": {"r²SCAN": 0.0, "HSE06": 0.0, "dielectric-dependent r²SCAN hybrid": 0.0}, "glide set, unreconstructed": {"r²SCAN": 0.018, "HSE06": 0.024, "dielectric-dependent r²SCAN hybrid": 0.024}}, "agreement": "No method puts another form more than 0.005 eV/Å below r²SCAN's lowest.", "starts_that_gave_no_form_of_their_own": {"glide set, with the single-period reconstruction": "It became like the form: glide set, unreconstructed."}}, "Kohn_Sham_levels": {"about": "In eV above the perfect crystal's valence edge, as the potential at the atoms farthest from the cores places it, and at the mesh's k-points. They include the shifts from the array's strain and its fault. Where has_gap is false, bands overlap or are partly filled. bands has up to four filled and four empty ones that reach into the gap (in a magnetic cell each is one spin's), each as its lowest and highest level, its filling, and at its end nearest mid-gap its shares within 2.3 bonds of the Zn core and the O core (where an even spread gives 0.12).", "r²SCAN": {"crystal's_gap": 1.26, "highest_filled_level": 1.01, "lowest_empty_level": 1.01, "has_gap": false}, "HSE06": {"crystal's_gap": 2.54, "highest_filled_level": 1.73, "lowest_empty_level": 1.71, "has_gap": false, "bands": [[1.36, 1.43, 1.0, 0.0, 0.98], [1.36, 1.47, 1.0, 0.0, 0.93], [1.54, 1.64, 1.0, 0.0, 0.98], [1.63, 1.71, 0.96, 0.06, 0.84], [1.73, 2.91, 0.04, 0.62, 0.09]]}, "dielectric-dependent r²SCAN hybrid": {"crystal's_gap": 3.36, "highest_filled_level": 1.84, "lowest_empty_level": 2.44, "has_gap": true}}, "structure_in_r²SCAN": {"about": "z is along the line, and y normal to (0001). The atoms nearest to a core are given as element, x, y and z in Å from its middle, and Löwdin charge in e (less the cell's mean). Atoms count as bonded within 1.2 times the crystal's bond, and like ones that share no unlike neighbour within 1.22 times their covalent radii's sum and 1.4 bonds (1.5 if both lack a neighbour). A core is named after the element of most of its oddly bonded atoms.", "cell_ang": [[17.51, -15.76, 0.0], [15.89, 15.76, 0.0], [0.0, 0.0, 6.47]], "Zn core": {"period_ang": 3.24, "in_6.47_ang_of_line": {"rings_of_3_4_5_or_7_atoms": {}, "atoms_without_their_four_usual_neighbours": {"Zn bonded to 3 O": 4}}, "shortest_and_longest_bonds_ang": {"Zn–O": [1.88, 2.2]}, "least_and_greatest_bond_angle_deg": [92, 119], "least_and_greatest_Voronoi_volume_percent_over_the_crystal's": [-3.8, 12.7], "electron's_potential_energy_around_it_over_the_far_atoms'_eV": -0.59, "atoms": ["Zn 1.16 0.10 4.85 1.30", "Zn 1.16 0.10 1.62 1.30", "Zn -1.59 0.07 0.00 1.30", "Zn -1.59 0.07 3.24 1.30", "O 1.53 -0.78 0.00 -1.33", "O 1.53 -0.78 3.24 -1.33", "O -2.05 -0.78 4.86 -1.34", "O -2.05 -0.78 1.62 -1.34", "O 1.13 1.98 1.62 -1.36", "O 1.13 1.98 4.85 -1.36", "O -1.51 1.96 0.00 -1.36", "O -1.51 1.96 3.24 -1.36", "Zn 0.30 2.72 3.24 1.36", "Zn 0.30 2.72 0.00 1.36", "Zn 1.18 -2.81 3.24 1.36", "Zn 1.18 -2.81 0.00 1.36", "Zn -1.79 -2.81 1.62 1.35", "Zn -1.79 -2.81 4.86 1.35", "O -0.75 -3.28 3.24 -1.35", "O -0.75 -3.28 0.00 -1.35", "Zn -2.44 2.66 4.85 1.36", "Zn -2.44 2.66 1.62 1.36", "Zn 3.62 -0.08 3.24 1.33", "Zn 3.62 -0.08 0.00 1.33"]}, "O core": {"period_ang": 3.24, "in_6.47_ang_of_line": {"rings_of_3_4_5_or_7_atoms": {}, "atoms_without_their_four_usual_neighbours": {"O bonded to 3 Zn": 4}}, "shortest_and_longest_bonds_ang": {"Zn–O": [1.85, 2.18]}, "least_and_greatest_bond_angle_deg": [97, 122], "least_and_greatest_Voronoi_volume_percent_over_the_crystal's": [-4.8, 7.9], "electron's_potential_energy_around_it_over_the_far_atoms'_eV": 0.53, "atoms": ["O -1.02 -0.08 4.85 -1.33", "O -1.02 -0.08 1.62 -1.33", "O 1.51 -0.01 3.23 -1.34", "O 1.51 -0.01 6.46 -1.34", "Zn -1.49 0.68 3.24 1.38", "Zn -1.49 0.68 0.00 1.38", "Zn 2.08 0.69 4.85 1.38", "Zn 2.09 0.69 1.61 1.38", "Zn -1.14 -1.96 4.85 1.37", "Zn -1.14 -1.96 1.62 1.37", "Zn 1.47 -1.89 3.24 1.37", "Zn 1.47 -1.89 0.00 1.37", "O -0.31 -2.70 6.47 -1.36", "O -0.31 -2.70 3.23 -1.36", "O -1.17 2.70 3.24 -1.35", "O -1.17 2.70 6.47 -1.35", "Zn 0.76 3.15 6.47 1.36", "Zn 0.76 3.15 3.23 1.36", "O 1.81 2.71 4.85 -1.35", "O 1.81 2.71 1.61 -1.35", "O 2.39 -2.62 4.85 -1.36", "O 2.39 -2.62 1.62 -1.36", "O -3.57 0.04 3.24 -1.34", "O -3.57 0.04 0.00 -1.34"]}}, "notes_on_the_results": {"doubts": ["In r²SCAN this cell has little or no gap, so its energy and structure may depend on the few k-points along the line, and a hybrid's gap or moments there can be false.", "The DFT code warned of gap_may_close in HSE06 and the dielectric-dependent r²SCAN hybrid."]}, "run_times": ["r²SCAN relaxations of a clean dipole's atoms and cell, in the DFT code, 4 runs (288 atoms): 547 to 782 s each on 16 vCPUs (AMD EPYC).", "r²SCAN single point of a clean dipole, with a search for lower electronic states, in the DFT code (288 atoms): 1,180 s on 16 vCPUs (AMD EPYC).", "HSE06 single point of a clean dipole, with a search for lower electronic states, in the DFT code (288 atoms): 87 s on one H200.", "dielectric-dependent r²SCAN hybrid single point of a clean dipole, with a search for lower electronic states, in the DFT code (288 atoms): 51 s on one H200.", "r²SCAN relaxations of the stacking fault alone, in the DFT code (12 atoms): 40 s on 8 vCPUs (AMD EPYC).", "a search for other forms of the cores, with the learned potential PET-MAD, 2 runs (288 atoms): 568 to 640 s each on 16 vCPUs (AMD EPYC, Intel Xeon).", "r²SCAN single point of the perfect supercell, with a search for lower electronic states, in the DFT code (288 atoms): 206 s on 16 vCPUs (AMD EPYC).", "HSE06 single point of the perfect supercell, with a search for lower electronic states, in the DFT code (288 atoms): 29 s on one H200.", "dielectric-dependent r²SCAN hybrid single point of the perfect supercell, with a search for lower electronic states, in the DFT code (288 atoms): 43 s on one H200."]}